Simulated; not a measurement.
{"formula": "AcSI", "space_group": "R-3m", "property": "effective masses", "method": {"name": "r²SCAN+rVV10 without spin–orbit coupling or phonons, as the bare bands' conductivity masses, averaged over each edge's carriers at 300 K", "program": "The DFT code and BoltzTraP2 26.3.1", "known_error": "In our tests against HSE06 with spin–orbit coupling, r²SCAN's mean masses were 8% off for the electrons of 12 semiconductors and 13% off for the holes of nine, which were mostly too light."}, "notes": ["A carrier's mass is the harmonic mean over directions.", "The distance to the next band is the least at one k-point, among the states within 0.1 eV of the edge.", "Spin–orbit coupling on its heavy atoms can change the masses markedly.", "Coordinates of k are in the reciprocal axes of the conventional cell.", "The remaining notes are on the crystal's structure and ground state.", "The gap in r²SCAN+rVV10 is typically 20 to 30% too narrow, by our tests."], "structure": {"cell": {"a": 4.888, "c": 33.155}, "sites": [["Ac", "6c", 0, 0, 0.1098], ["S", "6c", 0, 0, 0.1995], ["I", "6c", 0, 0, 0.3821]], "relaxed_in": "r²SCAN+rVV10", "starting_structure": "a guess, made by putting other elements into another crystal's structure, and relaxing or resizing it with learned potentials"}, "values": {"electron_mass_mₑ": 1.3, "electron_masses_by_direction_mₑ": {"in the ab plane": 0.9, "along c": 19}, "electron_density_of_states_mass_mₑ": 3.6, "effective_density_of_conduction_states_at_300_K_per_cm3": 1.7e+20, "conduction_bottom_at": "near k = (0.33, 0.33, 0)", "distance_to_the_next_conduction_band_eV": 0.95, "hole_mass_mₑ": 1.4, "hole_masses_by_direction_mₑ": {"in the ab plane": 2.0, "along c": 0.91}, "hole_density_of_states_mass_mₑ": 1.4, "effective_density_of_valence_states_at_300_K_per_cm3": 4.3e+19, "valence_top_at": "Γ", "distance_to_the_next_valence_band_eV": 0.4}, "ground_state": {"method": "r²SCAN+rVV10", "program": "dft", "energy_above_hull_meV_per_atom": 20, "magnetic_order": "none"}, "notes_on_the_results": {"notes": ["The remaining notes are on the crystal's structure and ground state.", "The crystal lies 20 meV per atom above another structure of this formula, one built by analogy with a form of LaSI, in space group Pbca."]}, "run_times": {"this_property": ["r²SCAN+rVV10 single point with band energies, 2 runs (6 atoms, 49 k-points): 16 s (bands at 1 k-point) and 59 s (bands at 42 k-points) on 4 vCPUs (Intel Xeon).", "r²SCAN+rVV10 single point with band energies, 4 runs (6 atoms, 49 k-points): from 9 s (bands at 234 k-points) to 38 s (bands at 320 k-points) on 16 vCPUs, summing to 76 s.", "BoltzTraP2, band interpolation and Boltzmann transport (6 atoms, 3 bands, 478 irreducible k-points): 6 s on 4 vCPUs (Intel Xeon).", "Together these used 26 vCPU-minutes."]}}